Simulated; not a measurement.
{"formula": "Sc4NiAl12", "space_group": "Im-3m", "property": "Bader charges", "method": {"name": "r²SCAN, with Bader's analysis of the density", "program": "our DFT code", "known_error": "In our tests on over 100 crystals, our DFT code's and VASP's mean charges of an element differed by 0.01 e in the median, and by about 0.3 e at most, in perchlorates, where our DFT code's match a calculation with all the electrons."}, "notes": ["Sites are numbered by element in the order of the structure's list, and are given only where an element's atoms differ by 0.05 e or more.", "A Bader charge is not an oxidation state: in a salt it's usually smaller, and in an alloy it also counts how the atoms share the space.", "Our own script averages the atoms' charges, and gives any maximum of the density on a bond between two like atoms of a non-metal or metalloid to those atoms.", "Electrons between the atoms, as in an electride, count as an atom's unless the density has a maximum there."], "structure": {"cell": {"a": 8.296}, "sites": [["Sc", "8c", 0.25, 0.25, 0.25], ["Ni", "2a", 0, 0, 0], ["Al", "12d", 0.25, 0, 0.5], ["Al", "12e", 0.2806, 0, 0]], "relaxed_in": "r²SCAN", "starting_structure": "a guess, made by putting other elements into a known structure and scaling its cell"}, "values": {"mean_charges_e": {"Sc": 1.33, "Ni": -3.37, "Al": -0.16}, "charges_of_unlike_sites_e": {"Al1": -0.3, "Al2": -0.03}, "mean_basin_volumes_Å3": {"Sc": 11.8, "Ni": 27.8, "Al": 17.5}}, "ground_state": {"method": "r²SCAN", "program": "our DFT code", "energy_above_hull_meV_per_atom": 27, "magnetic_order": "none"}, "run_times": {"this_property": ["Our DFT code, r²SCAN single point with Bader charges (17 atoms, 10×10×10 k-mesh): 15 s on 16 vCPUs (AMD EPYC)."]}}